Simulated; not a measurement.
{"series": "He in conducting nitrides, at vacancies", "what_changes": "the host", "about": "These values are gathered from the members' own records, and the series may have further members that aren't given here. A pair of members is compared in the methods that have both. The methods disagree on it if two put it in opposite orders, each by more than any stated margin, and it's otherwise too close to tell if one is within that margin. Signs are counted likewise. A percentage is null where the mean size is within the margin. Agreement between methods doesn't show that they're right.", "quantities": [{"quantity": "the static solution energy from the guest's element, with the removed atom going to its own pure element, in eV", "methods_and_checks": ["The guest's element is taken as He gas. Calculated in VASP, in an ideal crystal, at r²SCAN's structures, which began from learned potentials' searches. The other methods are single points. We found no sound measurement for this sort of guest and host, so these values are unchecked."], "members": [{"member": "TiN (N site)", "r²SCAN": 6.54, "r²SCAN+rVV10": 6.73, "PBEsol": 6.11, "RPBE": 5.65}, {"member": "TiN (Ti site)", "r²SCAN": 4.15, "r²SCAN+rVV10": 4.27, "PBEsol": 4.71, "RPBE": 4.11}, {"member": "Ti₂N (N site)", "r²SCAN": 7.24, "r²SCAN+rVV10": 7.38, "PBEsol": 7.22, "RPBE": 6.64}, {"member": "Ti₂N (Ti site)", "r²SCAN": 5.05, "r²SCAN+rVV10": 5.17, "PBEsol": 5.23, "RPBE": 4.79}, {"member": "ordered TiAlN₂ (Al site)", "note": "That vacancy isn't a plain one: when alone a host atom takes another element's site, and with the guest a host atom takes another element's site.", "r²SCAN": 2.16, "r²SCAN+rVV10": 2.24, "PBEsol": 2.65, "RPBE": 2.17}, {"member": "ordered TiAlN₂ (N site)", "r²SCAN": 7.92, "r²SCAN+rVV10": 8.07, "PBEsol": 7.33, "RPBE": 6.9}, {"member": "ordered TiAlN₂ (Ti site)", "note": "That vacancy isn't a plain one: when alone a host atom takes another element's site, and with the guest a host atom takes another element's site.", "r²SCAN": 3.4, "r²SCAN+rVV10": 3.51, "PBEsol": 4.07, "RPBE": 3.47}, {"member": "ZrN (N site)", "r²SCAN": 6.66, "r²SCAN+rVV10": 6.81, "PBEsol": 6.45, "RPBE": 5.99}, {"member": "ZrN (Zr site)", "r²SCAN": 3.25, "r²SCAN+rVV10": 3.44, "PBEsol": 4.05, "RPBE": 3.26}, {"member": "orthorhombic MoN (Mo site)", "note": "Its own record lists a doubt.", "r²SCAN": 2.14, "r²SCAN+rVV10": 2.26, "PBEsol": 2.51, "RPBE": 2.08}, {"member": "orthorhombic MoN (N site)", "note": "Its own record lists a doubt.", "r²SCAN": 5.63, "r²SCAN+rVV10": 5.83, "PBEsol": 5.78, "RPBE": 5.13}, {"member": "HfN (Hf site)", "r²SCAN": 2.15, "r²SCAN+rVV10": 2.37, "PBEsol": 2.98, "RPBE": 2.13}, {"member": "HfN (N site)", "r²SCAN": 7.02, "r²SCAN+rVV10": 7.19, "PBEsol": 6.91, "RPBE": 6.39}, {"member": "Ta₂N (N site)", "note": "N has 2 kinds of site, and its lowest vacancy found is on the Wyckoff site 2d with or without the guest.", "r²SCAN": 6.93, "r²SCAN+rVV10": 7.07, "PBEsol": 6.89, "RPBE": 6.39}, {"member": "Ta₂N (Ta site)", "r²SCAN": 3.5, "r²SCAN+rVV10": 3.63, "PBEsol": 3.71, "RPBE": 3.4}, {"member": "Ta₄N₅ (N site)", "note": "N has 2 kinds of site, and its lowest vacancy found is on the Wyckoff site 8h with or without the guest. The guest is hardly bound, or repelled, at the places tried near that vacancy, and one further off may bind it more.", "r²SCAN": 3.81, "r²SCAN+rVV10": 3.94, "PBEsol": 3.84, "RPBE": 3.35}, {"member": "Ta₄N₅ (Ta site)", "r²SCAN": 2.9, "r²SCAN+rVV10": 3.08, "PBEsol": 3.95, "RPBE": 3.08}, {"member": "ε-TaN (N site)", "note": "Its own record lists a doubt.", "r²SCAN": 7.57, "r²SCAN+rVV10": 7.72, "PBEsol": 7.3, "RPBE": 6.85}, {"member": "ε-TaN (Ta site)", "note": "Ta has 2 kinds of site, and its lowest vacancy found is on the Wyckoff site 2d with or without the guest. Its own record lists a doubt.", "r²SCAN+rVV10": 4.24, "PBEsol": 4.17, "RPBE": 3.61}, {"member": "θ-TaN (N site)", "r²SCAN": 8.75, "r²SCAN+rVV10": 8.91, "PBEsol": 8.41, "RPBE": 7.92}, {"member": "θ-TaN (Ta site)", "r²SCAN": 4.73, "r²SCAN+rVV10": 4.88, "PBEsol": 4.72, "RPBE": 4.28}, {"member": "NbO-type WN (N site)", "note": "The guest is hardly bound, or repelled, at the places tried near that vacancy, and one further off may bind it more.", "r²SCAN": 4.53, "r²SCAN+rVV10": 4.67, "PBEsol": 4.57, "RPBE": 4.1}, {"member": "NbO-type WN (W site)", "r²SCAN": 5.34, "r²SCAN+rVV10": 5.47, "PBEsol": 5.74, "RPBE": 5.15}]}, {"quantity": "the static binding energy of an interstitial guest to the vacancy, positive where they attract, in eV", "methods_and_checks": ["Calculated in VASP, in an ideal crystal, at r²SCAN's structures, which began from learned potentials' searches. The other methods are single points. We found no sound measurement for this sort of guest and host, so these values are unchecked."], "members": [{"member": "TiN (N site)", "r²SCAN": 1.56, "r²SCAN+rVV10": 1.58, "PBEsol": 1.71, "RPBE": 1.55}, {"member": "TiN (Ti site)", "r²SCAN": 3.94, "r²SCAN+rVV10": 4.02, "PBEsol": 3.94, "RPBE": 3.78}, {"member": "Ti₂N (N site)", "r²SCAN": 0.4, "r²SCAN+rVV10": 0.4, "PBEsol": 0.39, "RPBE": 0.35}, {"member": "Ti₂N (Ti site)", "r²SCAN": 1.91, "r²SCAN+rVV10": 1.92, "PBEsol": 1.73, "RPBE": 1.91}, {"member": "ordered TiAlN₂ (Al site)", "note": "That vacancy isn't a plain one: when alone a host atom takes another element's site, and with the guest a host atom takes another element's site.", "r²SCAN": 3.98, "PBEsol": 3.9, "RPBE": 3.78}, {"member": "ordered TiAlN₂ (N site)", "r²SCAN": 1.43, "r²SCAN+rVV10": 1.44, "PBEsol": 1.51, "RPBE": 1.39}, {"member": "ordered TiAlN₂ (Ti site)", "note": "That vacancy isn't a plain one: when alone a host atom takes another element's site, and with the guest a host atom takes another element's site.", "r²SCAN": 3.98, "PBEsol": 3.91, "RPBE": 3.78}, {"member": "ZrN (N site)", "r²SCAN": 0.81, "r²SCAN+rVV10": 0.82, "PBEsol": 0.92, "RPBE": 0.81}, {"member": "ZrN (Zr site)", "r²SCAN": 3.34, "r²SCAN+rVV10": 3.38, "PBEsol": 3.34, "RPBE": 3.31}, {"member": "orthorhombic MoN (Mo site)", "note": "Its own record lists a doubt.", "r²SCAN": 3.03, "r²SCAN+rVV10": 3.12, "PBEsol": 3.63, "RPBE": 3.27}, {"member": "orthorhombic MoN (N site)", "note": "Its own record lists a doubt.", "r²SCAN": 0.68, "r²SCAN+rVV10": 0.72, "PBEsol": 1.3, "RPBE": 0.98}, {"member": "HfN (Hf site)", "r²SCAN": 3.62, "r²SCAN+rVV10": 3.68, "PBEsol": 3.61, "RPBE": 3.56}, {"member": "HfN (N site)", "r²SCAN": 0.75, "r²SCAN+rVV10": 0.76, "PBEsol": 0.85, "RPBE": 0.71}, {"member": "Ta₂N (N site)", "note": "N has 2 kinds of site, and its lowest vacancy found is on the Wyckoff site 2d with or without the guest.", "r²SCAN": 1.16, "r²SCAN+rVV10": 1.16, "PBEsol": 1.17, "RPBE": 1.1}, {"member": "Ta₂N (Ta site)", "r²SCAN": 3.7, "r²SCAN+rVV10": 3.74, "PBEsol": 3.63, "RPBE": 3.7}, {"member": "Ta₄N₅ (N site)", "note": "N has 2 kinds of site, and its lowest vacancy found is on the Wyckoff site 8h with or without the guest. The guest is hardly bound, or repelled, at the places tried near that vacancy, and one further off may bind it more.", "r²SCAN": 0.07, "r²SCAN+rVV10": 0.09, "PBEsol": 0.24, "RPBE": 0.18}, {"member": "Ta₄N₅ (Ta site)", "r²SCAN": 0.11, "r²SCAN+rVV10": 0.12, "PBEsol": 0.21, "RPBE": 0.17}, {"member": "ε-TaN (N site)", "note": "Its own record lists a doubt.", "r²SCAN": 1.1, "r²SCAN+rVV10": 1.11, "PBEsol": 1.09, "RPBE": 1.05}, {"member": "ε-TaN (Ta site)", "note": "Ta has 2 kinds of site, and its lowest vacancy found is on the Wyckoff site 2d with or without the guest. Its own record lists a doubt.", "PBEsol": 3.88, "RPBE": 3.89}, {"member": "θ-TaN (N site)", "r²SCAN": 1.52, "r²SCAN+rVV10": 1.54, "PBEsol": 1.56, "RPBE": 1.42}, {"member": "θ-TaN (Ta site)", "r²SCAN+rVV10": 4.12, "PBEsol": 3.92, "RPBE": 3.91}, {"member": "NbO-type WN (N site)", "note": "The guest is hardly bound, or repelled, at the places tried near that vacancy, and one further off may bind it more.", "r²SCAN": 0.05, "r²SCAN+rVV10": 0.04, "PBEsol": 0.03, "RPBE": 0.08}, {"member": "NbO-type WN (W site)", "r²SCAN": 0.26, "r²SCAN+rVV10": 0.23, "PBEsol": 0.18, "RPBE": 0.31}]}]}